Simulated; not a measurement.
{"property": "ideal shear strength", "host": "MgF2", "host_structure": "rutile-type", "load": "shear on (0 0 1) along [0 1 0]", "series": ["Ideal strengths of rutile-type MgF2", "The ideal strength of rutile-type crystals in shear on (0 0 1) along [0 1 0]"], "definition": "The crystal's (0 0 1) planes, whose normal is z, are sheared evenly towards [0 1 0], which is x, with its atoms and the other five stresses relaxed. The ideal strength is the first peak of the true stress against the engineering strain, along a path that keeps the cell's periodicity and the symmetry that the load leaves. It is an upper bound for a crystal with no defects, and real ones usually fail far below it.", "method": "r²SCAN, PBEsol and RPBE each relaxed the crystal and followed its own path, in VASP 6.6.1 (a patched build), in a cell of 6 atoms with 432 k-points and Gaussian smearing of 0.07 eV. All values are from plane waves to 600 eV and the PAW datasets Mg and F_GW_new. Stresses were corrected for the basis's Pulay stress. An optimiser of ours relaxed whatever the load's symmetry leaves free, until what was left should change the stress by about 1% or 0.02 GPa, though a point, even the peak, can be some 6% high where the crystal is about to give way. The highest point was then nudged, within that symmetry, and relaxed again more tightly. A fall of under 2% or 0.03 GPa isn't counted as a peak. The peak is the highest calculated point, so its strain can be off by half a step, and its stress can be about 2% low. HSE06 is a single point at r²SCAN's peak, on 54 k-points. Its stress is the slope of its energy along that path, with r²SCAN's change to the finer mesh added, so it only estimates its own peak. The runs had no spin. r²SCAN's path was tested near its highest stress, and further back if it was unstable there. The test took the phonons by finite displacements (Phonopy), at the 6 wavevectors of a supercell of 36 atoms with 21 k-points, and long waves in every direction from the elastic constants under that stress. It misses instabilities at other wavevectors, and any that has healed by that strain. Wavevectors are in the conventional cell's reciprocal vectors. Gaps are those on the k-mesh. There is no spin–orbit coupling, zero-point motion or temperature.", "known_errors": "On the cases calculated so far, the main method missed its check against published measurements, most of them taken from abstracts or at second hand: a crystal's lowest limit in shear differed from the stress at an indenter's first pop-in by 38% (1.9 GPa) at the median of 22 crystals, and was the higher in 12, and the order was right in 83% of the pairs whose measurements differ by over 30%. In a sample of cases, a finer k-mesh with less smearing moved most peaks by under 1%, but several metals' by up to 7%. Where a curve pauses, the mesh can also decide whether that pause counts as the first peak, and so change the value severalfold. Single points in a second code, our DFT code, on the same structures gave most peak stresses within 2%, and all over 1 GPa within 6%. Where PBEsol's peak was estimated in the same way as HSE06's, as a test, it missed that functional's own by 1% at the median, but by over 10% in a few cases.", "peak_stress_GPa": {"r2SCAN": 17.0, "PBEsol": 15.3, "RPBE": 11.9, "HSE06": 17.8}, "agreement": "The methods span 5.9 GPa, or 38% of their mean size.", "strain_at_the_peak_percent": {"r2SCAN": 35.0, "PBEsol": 33.7, "RPBE": 29.8}, "how_the_path_ends": {"r2SCAN": "The stress falls steeply or the crystal gives way between the peak and a strain of 35.9%.", "PBEsol and RPBE": "The stress passes through a smooth peak."}, "earlier_instability": "In r²SCAN no tested phonon or long wave is clearly unstable at a strain of 33.2%, where the stress is 99% of its highest.", "peak_stress_over_modulus_under_this_load_r2SCAN": 0.291, "unstrained_crystal": {"space_group": "P4_2/mnm (136)", "conventional_cell_to_which_the_indices_refer": {"r2SCAN": {"a_ang": 4.61, "c_ang": 3.035}, "PBEsol": {"a_ang": 4.632, "c_ang": 3.056}, "RPBE": {"a_ang": 4.77, "c_ang": 3.125}}, "modulus_under_this_load_from_the_elastic_constants_r2SCAN_GPa": 58, "the_same_from_a_parabola_through_the_path's_first_three_points_r2SCAN_GPa": 59, "structure_r2SCAN": {"cell_ang": [[0.0, -4.61, 0.0], [4.61, 0.0, 0.0], [0.0, 0.0, 3.035]], "atoms_ang": ["Mg 0.000 0.000 0.000", "Mg 2.305 -2.305 1.518", "F 1.397 -1.397 0.000", "F 3.214 -3.214 0.000", "F 3.702 -0.908 1.518", "F 0.908 -3.702 1.518"]}}, "path_r2SCAN": {"columns": ["strain_percent", "stress_GPa", "energy_meV_per_atom", "volume_change_percent", "strain_along_z_percent", "the_Mg–F_bond_that_stretches_most_ang", "gap_eV"], "rows": ["0.0 | 0.0 | 0.0 | 0.0 | 0.0 | 1.975 | 8.1", "1.4 | 0.82 | 0.4 | 0.0 | 0.0 | 1.975 | 8.1", "3.5 | 2.05 | 2.4 | 0.0 | 0.0 | 1.975 | 8.09", "7.0 | 4.06 | 9.6 | 0.0 | -0.1 | 1.976 | 8.04", "10.5 | 6.04 | 21.6 | 0.0 | -0.2 | 1.979 | 7.96", "14.0 | 7.95 | 38.4 | -0.2 | -0.3 | 1.982 | 7.89", "17.5 | 9.76 | 59.9 | -0.5 | -0.5 | 1.988 | 7.82", "21.0 | 11.5 | 86.1 | -1.0 | -0.8 | 1.996 | 7.69", "24.5 | 13.2 | 116.6 | -1.6 | -1.1 | 2.007 | 7.49", "28.0 | 14.8 | 151.7 | -2.2 | -1.4 | 2.024 | 7.27", "31.5 | 16.3 | 192.4 | -3.0 | -1.9 | 2.047 | 7.03", "33.2 | 16.9 | 217.4 | -3.7 | -2.4 | 2.071 | 6.88", "35.0 | 17.0 | 247.6 | -4.7 | -3.1 | 2.113 | 6.74"]}, "tests_of_stability_r2SCAN": {"columns": ["strain_percent", "lowest_phonon", "stiffness_of_the_softest_long_wave_GPa"], "rows": ["33.2 | 3.39 THz at q = (0, 0.333, -0.333) | 7.1"]}, "path_PBEsol_strain_percent_and_stress_GPa": "0.0 0.0; 1.4 0.74; 3.5 1.84; 7.0 3.66; 10.5 5.47; 14.0 7.18; 17.5 8.85; 21.0 10.4; 24.5 12.0; 28.0 13.4; 31.5 14.8; 32.4 15.1; 33.7 15.3; 34.4 15.2; 35.0 14.3", "path_RPBE_strain_percent_and_stress_GPa": "0.0 0.0; 1.4 0.68; 3.5 1.69; 7.0 3.37; 10.5 5.02; 14.0 6.6; 17.5 8.13; 21.0 9.55; 24.5 10.8; 28.0 11.8; 29.8 11.9; 31.5 11.8; 35.0 10.5", "at_the_highest_stress_r2SCAN": {"space_group": "P2_1/c (14)", "stresses_xx_yy_zz_yz_xz_xy_GPa_tension_positive": [0.01, 0.0, 0.01, 0.0, 17.0, 0.0], "bonds_in_the_cell_with_their_lengths_unstrained_and_here_ang": ["4 Mg–F: 1.98 to 2.11", "4 Mg–F: 1.99 to 2.09", "4 Mg–F: 1.99 to 1.94"], "structure": {"cell_ang": [[0.0, -5.045, 0.0], [4.144, 0.0, 0.0], [1.062, 0.0, 2.941]], "atoms_ang": ["Mg 0.000 0.000 0.000", "Mg 2.603 -2.522 1.470", "F 1.047 -1.816 0.266", "F 3.097 -3.228 -0.266", "F 3.650 -0.706 1.736", "F 1.556 -4.339 1.205"]}}, "gaps_there_on_HSE06's_mesh_eV": {"HSE06": 8.08, "r2SCAN": 6.74}, "run_times": ["r²SCAN relaxation of the crystal, in VASP (6 atoms): 260 s on 16 vCPUs (AMD EPYC).", "r²SCAN relaxations along the path, in VASP, 2 runs (6 atoms): 1,040 to 1,593 s each on 16 vCPUs (AMD EPYC, Intel Xeon).", "HSE06 single point at the peak, in VASP (6 atoms): 124 s on 32 vCPUs (Intel Xeon).", "r²SCAN single point at the peak, in VASP (6 atoms): 14 s on 16 vCPUs (AMD EPYC).", "r²SCAN phonons and stiffness of the unstrained crystal, in VASP (24 atoms): 352 s on 32 vCPUs (Intel Xeon).", "r²SCAN phonons and stiffness of the strained crystal, in VASP (36 atoms): 905 s on 32 vCPUs (AMD EPYC).", "PBEsol relaxation of the crystal, in VASP (6 atoms): 31 s on 16 vCPUs (AMD EPYC).", "PBEsol relaxations along the path, in VASP (6 atoms): 524 s on 16 vCPUs (AMD EPYC).", "RPBE relaxation of the crystal, in VASP (6 atoms): 34 s on 16 vCPUs (AMD EPYC).", "RPBE relaxations along the path, in VASP (6 atoms): 320 s on 16 vCPUs (AMD EPYC)."]}